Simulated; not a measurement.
{"material": "amorphous Si₄₃Y₃₀Al₂₇ oxynitride with 40% N", "family": "silicate, aluminate and oxynitride glasses", "design": {"Al": 27, "Mg": 0, "Sr": 0, "La": 0, "Y": 30, "Sc": 0, "Ta": 0, "Ti": 0, "nitrogen": 40}, "nominal_atomic_percent": {"Si": 17.7, "Y": 12.35, "Al": 11.12, "O": 35.3, "N": 23.53}, "method": "One small cell of this glass, which a learned potential quenched from the melt. r²SCAN in the DFT code relaxed the atoms without spin, in a cell whose volume the potential had set, and HSE06 was run on the result. A gap lies between a cell's highest filled and lowest empty levels at Γ, so tail and defect states count. The formation energy is from the elements' crystals and O₂ and N₂ molecules, with no correction. The quench is many orders of magnitude faster than any real melt's, and the glass has no hydrogen or pores, so a deposited film may be denser or lighter. This composition may crystallise, unmix or lose nitrogen when it is really melted.", "check_against_measurements": "None of these values has been checked against measurements.", "atoms_in_the_cell": {"Al": 9, "N": 19, "O": 28, "Si": 14, "Y": 10}, "shows_crystalline_order": false, "formation_energy_ev_per_atom": -2.43, "r2scan_gap_ev": 3.137, "hse06_gap_ev": 4.032, "relaxation": {"converged": true, "steps": 5, "energy_change_ev": -0.098, "largest_force_left_ev_per_angstrom": 0.06}, "structure_from_the_learned_potential": {"cubic_cell_side_angstrom": 10.009, "positions_angstrom": {"Al": [[8.23, 0.639, 5.978], [8.956, 7.72, 7.124], [6.664, 6.376, 4.512], [3.342, 0.146, 6.498], [8.906, 6.004, 0.081], [9.02, 3.272, 8.602], [9.646, 1.592, 3.076], [1.064, 9.383, 3.03], [3.092, 1.51, 4.316]], "N": [[3.018, 8.389, 6.347], [2.217, 1.555, 5.994], [8.089, 2.071, 9.596], [2.18, 9.086, 1.559], [5.335, 7.655, 4.91], [5.33, 3.728, 7.413], [3.445, 5.63, 6.118], [1.051, 1.704, 0.25], [9.52, 1.378, 4.91], [2.175, 4.047, 1.364], [3.942, 3.01, 3.509], [9.942, 7.069, 1.345], [7.017, 2.028, 6.248], [4.566, 0.501, 5.032], [4.554, 4.468, 0.946], [5.807, 1.307, 0.551], [1.728, 1.095, 3.121], [2.673, 6.705, 0.373], [9.872, 4.402, 9.776]], "O": [[4.742, 6.344, 8.297], [9.776, 3.116, 2.272], [7.447, 9.129, 0.428], [5.738, 9.227, 2.404], [4.961, 8.59, 0.084], [2.973, 4.563, 8.646], [0.423, 5.55, 3.736], [5.766, 5.954, 2.804], [5.96, 9.326, 7.13], [6.874, 4.567, 5.105], [7.163, 9.728, 4.814], [8.148, 4.221, 7.365], [0.129, 2.228, 7.551], [3.47, 1.718, 1.121], [0.366, 6.741, 6.754], [3.751, 0.856, 8.086], [2.993, 6.883, 3.859], [7.761, 6.945, 6.029], [8.51, 7.125, 8.739], [0.847, 3.747, 5.559], [7.111, 5.804, 0.481], [0.12, 8.185, 3.827], [7.701, 1.409, 2.54], [9.662, 0.035, 2.071], [8.832, 9.51, 7.258], [6.8, 3.547, 1.875], [0.97, 8.486, 9.225], [8.13, 6.724, 3.413]], "Si": [[4.278, 5.023, 7.484], [5.908, 9.689, 0.829], [3.659, 3.202, 1.837], [7.207, 2.127, 1.044], [2.081, 0.882, 1.408], [0.634, 2.151, 5.905], [5.684, 9.251, 5.48], [3.066, 5.092, 0.287], [6.112, 4.999, 1.506], [0.616, 3.362, 0.923], [9.747, 6.795, 3.018], [1.399, 7.804, 0.652], [6.794, 3.68, 6.555], [3.711, 7.208, 5.349]], "Y": [[6.123, 2.102, 4.087], [5.827, 1.469, 8.218], [2.402, 4.732, 4.254], [6.349, 7.648, 8.671], [7.905, 8.978, 2.791], [9.248, 5.264, 5.626], [4.168, 7.657, 2.14], [2.2, 7.086, 7.875], [9.351, 0.1, 9.518], [2.281, 2.334, 8.361]]}}, "structure_relaxed_by_dft": {"cubic_cell_side_angstrom": 10.009, "positions_angstrom": {"Al": [[8.23, 0.646, 5.984], [8.962, 7.716, 7.127], [6.673, 6.371, 4.53], [3.324, 0.139, 6.497], [8.912, 6.01, 0.067], [9.008, 3.256, 8.592], [9.605, 1.624, 3.08], [1.037, 9.408, 3.038], [3.1, 1.507, 4.313]], "N": [[3.027, 8.377, 6.332], [2.213, 1.553, 5.994], [8.081, 2.054, 9.591], [2.149, 9.089, 1.566], [5.348, 7.659, 4.908], [5.342, 3.72, 7.424], [3.48, 5.625, 6.115], [1.027, 1.686, 0.264], [9.503, 1.397, 4.91], [2.172, 4.025, 1.326], [3.954, 3.003, 3.5], [9.948, 7.074, 1.337], [7.016, 2.026, 6.251], [4.56, 0.495, 5.042], [4.555, 4.486, 0.957], [5.807, 1.31, 0.527], [1.726, 1.11, 3.119], [2.682, 6.702, 0.374], [9.868, 4.396, 9.754]], "O": [[4.75, 6.347, 8.284], [9.77, 3.135, 2.262], [7.445, 9.158, 0.468], [5.711, 9.251, 2.409], [4.961, 8.614, 0.084], [3.0, 4.559, 8.64], [0.45, 5.545, 3.725], [5.785, 5.947, 2.81], [5.96, 9.342, 7.125], [6.865, 4.568, 5.118], [7.163, 9.734, 4.808], [8.152, 4.222, 7.358], [0.131, 2.223, 7.544], [3.461, 1.724, 1.107], [0.355, 6.718, 6.762], [3.712, 0.84, 8.093], [3.017, 6.863, 3.861], [7.757, 6.936, 6.06], [8.509, 7.141, 8.748], [0.862, 3.749, 5.566], [7.116, 5.82, 0.49], [0.155, 8.168, 3.832], [7.673, 1.419, 2.533], [9.639, 0.057, 2.098], [8.823, 9.508, 7.262], [6.812, 3.562, 1.857], [0.982, 8.468, 9.209], [8.156, 6.717, 3.436]], "Si": [[4.298, 5.018, 7.493], [5.891, 9.708, 0.838], [3.662, 3.199, 1.826], [7.188, 2.131, 1.038], [2.089, 0.886, 1.408], [0.635, 2.153, 5.901], [5.689, 9.249, 5.481], [3.066, 5.088, 0.286], [6.124, 5.004, 1.504], [0.601, 3.358, 0.907], [9.77, 6.79, 3.015], [1.408, 7.8, 0.638], [6.8, 3.676, 6.558], [3.732, 7.197, 5.347]], "Y": [[6.103, 2.073, 4.091], [5.805, 1.456, 8.204], [2.423, 4.717, 4.269], [6.343, 7.647, 8.665], [7.898, 8.981, 2.783], [9.252, 5.263, 5.606], [4.172, 7.653, 2.148], [2.21, 7.075, 7.861], [9.335, 0.099, 9.551], [2.282, 2.345, 8.382]]}}, "run_times": ["a learned potential's quench at 7 K/ps in LAMMPS, 4 melts to a run, 4 runs (401 to 403 atoms): 2,922 to 6,467 s each on 4 vCPUs (AMD EPYC, Intel Xeon).", "a learned potential's quench of 6 small cells in LAMMPS (80 atoms): 420 s on 4 vCPUs (AMD EPYC).", "r²SCAN relaxation, 6 runs (80 to 83 atoms): 14 to 59 s each on 16 vCPUs (AMD EPYC).", "r²SCAN single point, 6 runs (80 to 83 atoms): 6 to 9 s each on 16 vCPUs (AMD EPYC, Intel Xeon).", "HSE06 single point, 6 runs (80 to 83 atoms): 12 to 41 s each on 16 vCPUs (AMD EPYC, Intel Xeon)."]}